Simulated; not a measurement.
{"property": "nucleation of a metal on a surface: a small cluster, flat against heaped", "metal": "Bi", "atoms": 3, "substrate": "bare wurtzite ZnO(10-10)", "series": ["Bi clusters on bare wurtzite ZnO(10-10), by the number of atoms", "Clusters of 3 atoms on bare wurtzite ZnO(10-10), by the metal", "Clusters of 3 Bi atoms, by the substrate"], "slab": "The slab was cut from the bulk crystal, with 4 bilayers, of which the lowest 2 are held. Its back is bare and relaxed. Its cell has 128 atoms.", "method": "Plane-wave PAW DFT, with a dipole correction, a 2×2 k-mesh shifted off Γ and 0.03 eV of Gaussian smearing, from which the energies are extrapolated to none. r²SCAN+rVV10 (cutoff 570 eV) chose the structures. PBEsol (510 eV) and rev-vdW-DF2 (510 eV) relaxed those again wherever they give a value, with no wider search. All are on r²SCAN+rVV10's lattice. In the DFT code each final energy had a search for lower electronic states with collinear spins, which doesn't try every magnetic order. There is no spin–orbit, zero-point or thermal term, and no vibrations were calculated. The free atom is in each method's lowest state, which needn't be the real atom's.", "search": "The learned potentials PET-MAD-S v1.6.0 and PET-OMat-S v1.0.0 (with D3) and a third one relaxed 370 random, grown and altered starts, and any that split or came within 4.3 Å of its periodic image was dropped. r²SCAN+rVV10 at 450 eV on a 1×1 k-mesh shifted off Γ began to relax 12 of their low structures, and went on with 6, of which 3 had the full settings. A potential also chose some of the relaxations' steps, but every structure here ends on DFT's own forces (at most 0.06 eV/Å, or 0.08 in the other relaxed methods).", "definitions": "A cluster is heaped if an atom sits on top of others, or stands over 1.2 Å above one and clearly further from the slab, so an upright one counts. Any other is called flat, and can be tilted, puckered or even three-dimensional. Either may be a saddle. One under which a bond of the slab has parted counts apart, as reacted. Reactions, alloying and defects weren't searched for. But for their difference, the energies are of the lower of flat and heaped, and a positive binding is a gain.", "known_errors": "This method missed our own marks against measurements. In r²SCAN+rVV10, dimers' binding on metals had a median error of 47% (0.09 eV; always guessing the measured median gives 34%), too strong in 6 of 14, with the right sign in 10 of 11 changes over 0.1 eV. Lone atoms' binding, nearly all on metals, had a median error of 26% (0.53 eV; always guessing the measured median gives 15%), too strong in 21 of 26, with the right sign in 48 of 62 changes over 0.1 eV. Whether the flat cluster of six is the lower gave the observed wetting in 50 of 59 pairs, and wrongly said 'wets' in 9 and 'does not wet' in 0, while guessing that metals alone are wetted gets 50. No nitride, silica or passivated face was among these. A search of twice the effort from another seed, on 25 random pairs of this sort, ended over 0.1 eV lower for 8 of 129 structures and as much higher for 1 (by at most 1.2 eV, or 11% of that one's binding against free atoms). It found 6 forms that the first hadn't, and missed 3. With a denser mesh (and a metal one layer thicker) or a wider sheet, the binding per atom of 12 clusters of four against free atoms moved by at most 0.09 eV (2%). Heaped less flat moved by at most 0.11 eV (10% of its mean size), but for one case whose new search missed the lowest heap, by 2.0 eV.", "energies_eV": {"heaped less flat, for the whole cluster (positive if flat is lower)": {"r²SCAN+rVV10": 0.9, "PBEsol": 0.95, "rev-vdW-DF2": 0.94}, "binding per atom, against lone adatoms": {"r²SCAN+rVV10": 0.75, "PBEsol": 0.91, "rev-vdW-DF2": 0.79}, "binding of the last atom, against a lone adatom": {"r²SCAN+rVV10": 0.95, "PBEsol": 1.06, "rev-vdW-DF2": 0.91}, "binding per atom, against free atoms": {"r²SCAN+rVV10": 2.31, "PBEsol": 2.57, "rev-vdW-DF2": 2.55}}, "agreement_on_the_sign": {"heaped less flat, for the whole cluster (positive if flat is lower)": "all 3 methods agree", "binding per atom, against lone adatoms": "all 3 methods agree"}, "structures_in_r²SCAN+rVV10": {"surface_cell_ang": [[12.9, 0.0], [0.0, 10.39]], "flat": {"shape": "planar", "raised_atoms": 0, "distances_between_neighbours_ang": [2.96, 3.02, 3.51], "each_atom's_nearest_in_the_slab_ang": ["O 2.20", "O 2.20", "Zn 2.82, Zn 2.88"], "heights_over_the_clean_slab's_highest_atom_but_H_ang": [1.92, 2.11, 2.48], "largest_move_of_a_slab_atom_but_H_ang": 0.5, "bader_charge_e": 0.73, "atoms'_Hirshfeld_moments_muB": [0.2, 0.0, 0.3], "moment_of_the_cell_muB": 1.0, "highest_filled_and_lowest_empty_level_on_the_mesh_from_the_vacuum_eV": [-4.4, -3.78], "binding_within_the_cluster_lifted_off_and_frozen_eV": 3.88, "binding_of_that_frozen_cluster_to_the_slab_eV": 3.07, "distance_to_its_periodic_image_ang": 7.5, "atoms_from_its_middle_ang": ["Bi -1.50 1.21 -0.25", "Bi 1.47 0.68 -0.06", "Bi 0.03 -1.89 0.31"], "nearest_slab_atoms_ang": ["O -1.54 0.32 -2.26", "O 1.66 0.31 -2.22", "Zn -1.46 -1.68 -2.07", "Zn 1.56 -1.75 -2.13", "Zn -1.53 3.52 -2.13", "Zn -3.23 0.93 -3.11", "Zn 0.07 0.92 -3.22"]}, "heaped": {"shape": "planar", "raised_atoms": 1, "distances_between_neighbours_ang": [2.86, 2.87], "each_atom's_nearest_in_the_slab_ang": ["O 2.18", "O 4.04", "Zn 2.65"], "heights_over_the_clean_slab's_highest_atom_but_H_ang": [1.9, 4.03, 2.53], "largest_move_of_a_slab_atom_but_H_ang": 0.55, "bader_charge_e": 0.49, "atoms'_Hirshfeld_moments_muB": [0.6, -0.4, 0.6], "moment_of_the_cell_muB": 1.0, "highest_filled_and_lowest_empty_level_on_the_mesh_from_the_vacuum_eV": [-5.14, -3.86], "binding_within_the_cluster_lifted_off_and_frozen_eV": 3.45, "binding_of_that_frozen_cluster_to_the_slab_eV": 2.6, "distance_to_its_periodic_image_ang": 6.1, "atoms_from_its_middle_ang": ["Bi 0.02 2.10 -0.92", "Bi -0.01 0.17 1.21", "Bi -0.01 -2.27 -0.29"], "nearest_slab_atoms_ang": ["O 0.02 0.94 -2.76", "Zn 0.02 -1.09 -2.66", "Zn 0.02 4.25 -2.97", "O 0.02 -4.30 -2.81", "Zn 1.67 1.53 -3.74", "Zn -1.64 1.53 -3.74"]}}, "lone_adatom": {"binding_against_the_free_atom_eV": {"r²SCAN+rVV10": 1.57, "PBEsol": 1.65, "rev-vdW-DF2": 1.77}, "in_r²SCAN+rVV10": {"each_atom's_nearest_in_the_slab_ang": ["O 2.23"], "heights_over_the_clean_slab's_highest_atom_but_H_ang": [1.94], "largest_move_of_a_slab_atom_but_H_ang": 0.59, "bader_charge_e": 0.37, "atoms'_Hirshfeld_moments_muB": [0.9], "moment_of_the_cell_muB": 1.0, "highest_filled_and_lowest_empty_level_on_the_mesh_from_the_vacuum_eV": [-5.12, -3.93]}}, "free_atom's_unpaired_electrons": {"r²SCAN+rVV10": 3.0, "PBEsol": 3.0, "rev-vdW-DF2": 3.0, "HSE06+D3(BJ)": 3.0}, "clean_slab_in_r²SCAN+rVV10": {"band_edges_from_the_vacuum_on_a_2x2_mesh_through_Gamma_eV": [-5.91, -4.65]}, "other_runs": "Those of the lone adatom, the clean slab and the other references are in this pair's record of two atoms, and each smaller cluster's in its own.", "run_times": ["relaxations with a learned potential, and not DFT, 4 runs (131 atoms): 1 to 16 s each on one shared H100.", "search for a cluster's structures on the learned potential PET-MAD-S v1.6.0 (131 atoms): 390 s on 8 vCPUs (AMD EPYC).", "search for a cluster's structures on the learned potential PET-OMat-S v1.0.0 (131 atoms): 323 s on 8 vCPUs (Intel Xeon).", "r²SCAN+rVV10 points of a first look at a cluster, in the DFT code, 9 runs (131 atoms): 126 to 913 s each on 8 vCPUs (AMD EPYC, AMD EPYC 9755, Intel Xeon).", "r²SCAN+rVV10 points of a first look at a cluster (first steps chosen on PET-MAD-S v1.6.0, corrected to them), in the DFT code, 2 runs (131 atoms): 236 to 363 s each on 8 vCPUs (AMD EPYC 9755, Intel Xeon).", "r²SCAN+rVV10 points of a first look at a cluster (first steps chosen on PET-OMat-S v1.0.0, corrected to them), in the DFT code (131 atoms): 385 s on 8 vCPUs (AMD EPYC).", "r²SCAN+rVV10 points that relax a cluster, in the DFT code, 4 runs (131 atoms): 80 to 1,035 s each on 8 vCPUs (AMD EPYC, Intel Xeon).", "r²SCAN+rVV10 points that relax a cluster (first steps chosen on PET-OMat-S v1.0.0, corrected to them), in the DFT code (131 atoms): 61 s on 8 vCPUs (AMD EPYC).", "r²SCAN+rVV10 points that relax a cluster (first steps chosen on PET-MAD-S v1.6.0, corrected to them), in the DFT code (131 atoms): 89 s on 8 vCPUs (AMD EPYC).", "r²SCAN+rVV10 points that relax a cluster, with the search for lower states, in the DFT code, 2 runs (131 atoms): 370 to 759 s each on 16 vCPUs (AMD EPYC, Intel Xeon).", "r²SCAN+rVV10 points that relax a cluster, with the search for lower states (first steps chosen on PET-MAD-S v1.6.0, corrected to them), in the DFT code (131 atoms): 443 s on 16 vCPUs (AMD EPYC).", "PBEsol points that relax a cluster, with the search for lower states, in the DFT code, 2 runs (131 atoms): 284 to 379 s each on 16 vCPUs (AMD EPYC, Intel Xeon).", "rev-vdW-DF2 points that relax a cluster, with the search for lower states, in the DFT code, 2 runs (131 atoms): 242 to 258 s each on 16 vCPUs (AMD EPYC).", "r²SCAN+rVV10 single points of a cluster lifted off its slab, with the search for lower states, in the DFT code, 2 runs (3 atoms): 115 to 186 s each on 8 vCPUs (AMD EPYC, AMD EPYC 9755)."]}